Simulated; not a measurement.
{"property": "binding of a point defect to a dislocation", "host": "Pt", "host_structure": "fcc", "dislocation": "1/2⟨110⟩ edge dislocation", "burgers_vector": "1/2⟨110⟩, 2.77 Å long", "line": "⟨112⟩", "glide_plane": "{111}", "defect": "Ta in place of Pt", "series": ["Substitutes for Pt, and its vacancy, at the 1/2⟨110⟩ edge dislocation in Pt, by defect", "Ta in place of Pt at the dislocations of Pt, by dislocation", "Substitutional Ta at the 1/2⟨110⟩ edge dislocation in fcc elements, by host"], "definition": "The defect's energy in the perfect crystal less that at its best place found at the core, each over the same cell without it, so that a positive value means attraction. The defect is defined by the atoms added and removed, and may take any shape.", "cell": "A periodic cell of 744 atoms, 9.6 Å long along the line, has two straight dislocations of opposite sign. Each lies 25 Å from the nearest other, and the cell was strained to cancel its mean normal stresses across the line, which leaves shear stresses of up to 0.5 GPa. Like dislocations repeat every 43 Å on a glide plane, which makes a split or spread core narrower than a lone one. One dislocation takes the defect.", "method": "Plane-wave PAW DFT in our DFT code, at 0 K, with no vibrations or spin–orbit coupling. Every run has a cutoff of 330 eV (the middle of its fade, and below the program's default for many elements), with our DFT code's larger frozen core for Pt, and Gaussian smearing of 0.25 eV. PBEsol relaxed the structures, at its own lattice. The values in r²SCAN and RPBE are single points on those, scaled to each one's own volume. Each supercell's energy follows our DFT code's search for lower electronic states, magnetic ones included. The reference is a perfect supercell of 288 atoms with the same length along the line. Forces are under 0.02 eV/Å, with the atoms over 11 Å across the line from the defect held, on a 1×1×2 k-mesh that is shifted by a quarter step. Half-shifted meshes of 2×2×7 and 3×3×7 in the two cells, run from the same moments with no new search, change PBEsol's binding by -0.01 eV, which is added to each method's value. They also decide between places within 0.08 eV.", "search": "At the core the learned potential PET-MAD made 47 relaxations, from unlike sites and from random leaps. DFT relaxed 6 structures: the lowest of those and some sites picked for their strain or bonding. The perfect crystal was searched likewise, with 1 in DFT.", "known_errors": "This kind of calculation narrowly missed its check against measurements. r²SCAN gave 9 of 13 bindings within a factor of 1.5 (median error 18%), while H in Al, N in Fe, O in Ta and Ag in Al were 36 to 70% too weak. Differences between like cases had 13 of 16 signs right, but a median error of 53%, where 50% was allowed. That covers only the hosts Al, Fe, Ni, Cu, Ag, Ta and W. In a test with embedded-atom potentials, this cell bound a vacancy 16% more strongly in Al and 26% more strongly in Cu than a cell over twice as wide. In 5 DFT repeats, a line at least half as long again changed the binding by 0.015 eV (3%) on average. In 11 random cases, a search twice as wide and from another seed changed none by over 0.03 eV (3%). On nine bindings in Al, Cu, Mo and W, eight of them in smaller cells, r²SCAN in VASP differed by 0.012 eV (2%) on average, and by at most 0.035 eV (9%). On 27 in Al, Nb and Ta it differed by 0.029 eV (4%) on average, and most for Fe, whose moments differed too: by 0.12 eV (14%) in Ta, and by 0.23 eV in Nb, where our DFT code found no binding. In 58 tests of r²SCAN, PBEsol and RPBE on small cells, these settings gave forces within 0.5% of those at 600 eV with the default cores.", "binding_energy_eV": {"PBEsol": 0.1, "r²SCAN": 0.07, "RPBE": 0.07}, "agreement": "All find attraction. They span 0.03 eV, or 38% of their mean size.", "by_place": {"about": "PBEsol's binding at each unlike place that it relaxed, on the relaxations' mesh, plus the finer meshes' change of the best place's binding. So the other rows can be 0.1 eV off.", "columns": ["x from the core's middle (Å)", "y", "the clean site's volume (% over the crystal's)", "nearest atoms", "binding (eV)"], "rows": [[-0.5, 3.4, 4.5, "12 Pt at 2.69–2.95 Å", 0.1], [-0.5, 5.6, 3.2, "12 Pt at 2.71–2.87 Å", 0.04], [-0.5, 1.3, 8.3, "12 Pt at 2.65–2.96 Å", 0.03], [7.8, -12.2, -0.1, "12 Pt at 2.73–2.76 Å", -0.03, "between the dislocations"], [-3.1, -0.9, -1.6, "11 Pt at 2.61–2.81 Å", -0.48], [3.5, -1.0, -1.5, "11 Pt at 2.61–2.78 Å", -0.5]]}, "structures_in_PBEsol": {"about": "Of the main states. Atoms are given in Å from the guest, with z along the line, and at the core y normal to {111}. The crystal's nearest neighbours are 2.77 Å apart. A Löwdin charge depends on its basis, and suits only a comparison of the two places.", "clean_core": {"atoms_unlike_the_crystal's_by_common_neighbour_analysis_in_4.80_ang_of_line": {"hcp": 6, "other": 8}}, "at_the_core": {"ang_from_the_core's_middle": 3.4, "side": "away from the extra half-plane (stretched)", "clean_site's_Voronoi_volume_percent_over_the_crystal's": 4.5, "nearest_atoms": "12 Pt at 2.69–2.95 Å", "ang_off_its_site": 0.08, "host_atoms_that_moved_over_0.3_bonds": 0, "Lowdin_charge_e": 0.26, "moment_added_to_the_cell_muB": 0.0, "atoms": ["Ta 0.00 0.00 0.00", "Pt 1.57 -2.08 -0.65", "Pt -1.60 -2.06 -0.70", "Pt -0.01 -2.07 1.77", "Pt -1.39 2.27 0.72", "Pt 1.44 2.25 0.73", "Pt 0.03 2.23 -1.65", "Pt 1.49 0.06 -2.35", "Pt -1.47 0.09 -2.37", "Pt -1.46 0.10 2.38", "Pt 1.47 0.08 2.39", "Pt -2.92 0.16 -0.01", "Pt 2.95 0.12 0.01", "Pt -0.02 -2.09 -3.05", "Pt 0.02 2.27 3.17", "Pt -3.14 -2.01 1.64", "Pt 3.11 -2.04 1.70", "Pt -2.90 2.34 -1.70", "Pt 2.95 2.29 -1.69"]}, "in_the_perfect_crystal": {"nearest_atoms": "12 Pt at 2.74 Å", "ang_off_its_site": 0.0, "host_atoms_that_moved_over_0.3_bonds": 0, "Lowdin_charge_e": 0.19, "moment_added_to_the_cell_muB": 0.0, "atoms": ["Ta 0.00 0.00 0.00", "Pt 1.37 -2.24 -0.79", "Pt 0.00 -2.24 1.58", "Pt 0.00 2.24 -1.58", "Pt 2.74 0.00 0.00", "Pt -1.37 2.24 0.79", "Pt -2.74 0.00 0.00", "Pt -1.37 -2.24 -0.79", "Pt 1.37 2.24 0.79", "Pt 1.37 0.00 -2.37", "Pt -1.37 0.00 2.37", "Pt 1.37 0.00 2.37", "Pt -1.37 0.00 -2.37", "Pt -2.78 2.27 -1.61", "Pt 2.78 -2.27 1.61", "Pt 2.78 2.27 -1.61", "Pt -2.78 -2.27 1.61", "Pt 0.00 -2.27 -3.22", "Pt 0.00 2.27 3.22"]}}, "run_times": ["PBEsol relaxation of the host alone in the dipole's cell, with a search for lower electronic states, in our DFT code (744 atoms): 290 s on one H100.", "a search of a defect's sites and shapes, with the learned potential PET-MAD, 2 runs (288 to 744 atoms): 163 to 360 s each on 16 vCPUs (AMD EPYC 9755).", "PBEsol relaxation of the defect in the dipole's cell, with a search for lower electronic states, in our DFT code, 6 runs (744 atoms): 227 to 260 s each on one H100.", "PBEsol single point of the host alone in the dipole's cell, on a finer mesh, in our DFT code (744 atoms): 273 s on one H100.", "PBEsol single point of the defect in the dipole's cell, on a finer mesh, in our DFT code, 3 runs (744 atoms): 162 to 270 s each on one H100.", "r²SCAN single point of the defect in the dipole's cell, with a search for lower electronic states, in our DFT code (744 atoms): 403 s on one H100.", "r²SCAN single point of the host alone in the dipole's cell, with a search for lower electronic states, in our DFT code (744 atoms): 395 s on one H100.", "RPBE single point of the defect in the dipole's cell, with a search for lower electronic states, in our DFT code (744 atoms): 220 s on one H100.", "RPBE single point of the host alone in the dipole's cell, with a search for lower electronic states, in our DFT code (744 atoms): 213 s on one H100.", "PBEsol relaxation of the host alone in the perfect supercell, with a search for lower electronic states, in our DFT code (288 atoms): 32 s on one H100.", "PBEsol relaxation of the defect in the perfect supercell, with a search for lower electronic states, in our DFT code (288 atoms): 38 s on one H100.", "PBEsol single point of the host alone in the perfect supercell, on a finer mesh, in our DFT code (288 atoms): 36 s on one H100.", "PBEsol single point of the defect in the perfect supercell, on a finer mesh, in our DFT code (288 atoms): 34 s on one H100.", "r²SCAN single point of the defect in the perfect supercell, with a search for lower electronic states, in our DFT code (288 atoms): 57 s on one H100.", "r²SCAN single point of the host alone in the perfect supercell, with a search for lower electronic states, in our DFT code (288 atoms): 52 s on one H100.", "RPBE single point of the defect in the perfect supercell, with a search for lower electronic states, in our DFT code (288 atoms): 31 s on one H100.", "RPBE single point of the host alone in the perfect supercell, with a search for lower electronic states, in our DFT code (288 atoms): 32 s on one H100."]}